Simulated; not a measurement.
{"material": "Pm-3m ScRh₃(110) on Pmc2₁ ScAlN₂(110) [wurtzite (10-10)]", "family": "metals on semiconductors and insulators", "design": {"substrate": "ScAlN2", "film": "ScRh3", "fit": 1}, "method": "One abrupt interface between two stoichiometric slabs in vacuum, at 0 K, with the film strained to the substrate. Indices are on the axes of each space group's standard setting. Each crystal was relaxed beforehand in r²SCAN+rVV10 in VASP. The learned potential PET-MAD ranked its faces and endings, and with D3 chose the arrangement, and but for magnetic metals and some other magnets set the film's thinning and inner displacements and each slab's far face, which DFT holds as they are. r²SCAN+rVV10 in our DFT code (PAW, 480 eV, dipole correction) relaxed up to 6 Å on each side of the interface, and the same atoms of each slab alone, for up to three pairs of endings. The values are those of the pair with the highest work of separation less the cost of its two cuts, which is the potential's less what the bare slabs gain in DFT. Band edges are those of the unstrained bulk crystals in HSE06, plus any spin–orbit shift from r²SCAN in VASP, lined up by the atoms' potentials in each slab's middle, and followed to the interface along any field there.", "check_against_measurements": {"summary": "The barriers were compared with published measurements on 249 pairs, whatever face was measured and with a pair's two barriers related by its measured gap, and were 0.45 eV off for electrons and 0.53 for holes (root mean square), with the largest misses on wide gaps. Their differences between two substrates under one metal beat predicting none, though for electrons only narrowly without the gaps of over 5 eV, but those between two metals on one substrate didn't: they were 0.44 eV off against 0.38, though 70% of those measured at 0.2 eV or more had the right sign. The works were compared with those of 62 pairs, mostly from liquid drops on ceramics or glass and then raised by 28% (the median by which the solid metals' calculated surface energies exceed their liquids' measured surface tensions), and were 0.76 J/m² too high on average, most of all on nitrides, SiC and diamond, and their differences were worse than predicting none (1.04 against 0.54 J/m²). The dipole is unchecked. Where two metals' barriers were calculated to differ by 0.65 eV or more, the measured difference was typically a third of that, so a ranking of metals is the calculation's, and may not hold in real contacts. The 25 electron barriers that were calculated at 0.6 eV or less, with 1.5 eV or more for holes, were 0.5 eV too low on average. About a fifth of the library was added after this comparison: most of its magnets, ordered alloys and semimetals, every crystal of over 24 atoms, and those with Pr, Nd or a noble gas. Eleven electron barriers with those metals, seven of them Cr's, were then 0.77 eV off, or 0.43 without Cr on BN, which was 2.2 eV too low. Three more were stopped unfinished.", "properties": {"electron barrier": {"bar": "missed, with an error in a change of substrate of 0.63 eV, against a bar of 0.40 and 1.31 for predicting no change", "least_change_taken_as_resolved": "0.65 eV"}, "hole barrier": {"bar": "missed, with an error in a change of substrate of 0.80 eV, against a bar of 0.40 and 1.71 for predicting no change", "least_change_taken_as_resolved": "0.8 eV"}}, "failed": {"a barrier's change between two metals on one substrate": "an error of 0.44 eV, against a bar of 0.40 and 0.38 for predicting no change", "work of separation": "an error in a change of 1.04 J/m², against a bar of 0.45 and 0.54 for predicting no change"}}, "known_limit": "Against measurements of liquid metals on crystals with a gap, this method's works of separation did worse than predicting no change. They are those of ideal, clean faces, and can be many times the measured ones, above all on diamond, SiC and nitrides.", "warnings": ["ScAlN₂ is a small ordered cell, which stands for a crystal whose mixed atoms are usually disordered. Its gap and band edges may differ from a random one's by a few tenths of an eV.", "Nothing tests how far the two crystals would react in time, or whether this interface could be grown. Other faces, endings or oxygen contents can give very different values."], "substrate": {"formula": "ScAlN2", "space_group": "Pmc2_1", "lattice_lengths_A": [3.322, 5.916, 4.934], "face": "(110)", "cells_in_the_ending": 1, "outer_planes_before_relaxing": "ScAlN₂, ScAlN₂ at 1.0 Å, ScAlN₂ at 3.0 Å", "on_the_relaxed_bare_face": "each element's outermost atom lies at a depth of 0.0 Å for Sc, 0.1 Å for N and 0.5 Å for Al", "hse06_gap_eV": 4.21, "r2scan_rvv10_gap_without_spin_orbit_coupling_eV": 3.37, "spin_orbit_coupling_included": false, "bare_ionisation_energy_eV": 5.17, "bare_electron_affinity_eV": 0.96}, "film": {"formula": "ScRh3", "space_group": "Pm-3m", "lattice_lengths_A": [3.891, 3.891, 3.891], "face": "(110)", "cells_in_the_ending": 1, "outer_planes_before_relaxing": "Rh₂, ScRh at 1.4 Å, Rh₂ at 2.8 Å", "on_the_relaxed_bare_face": "each element's outermost atom lies at a depth of 0.0 Å for Rh and 1.2 Å for Sc", "note": "The lattice lengths are the unstrained crystal's, and the bare levels the strained film's.", "bare_work_function_eV": 4.44}, "fit": "3 cells of ScRh₃(110) on 2 of ScAlN₂(110), with [1-11] along [1-10], in 66.9 Å² and 172 atoms; the film is strained by +3.5% and +0.7% in the plane and −1.3% along its normal", "values": {"electron_barrier_eV": 2.21, "hole_barrier_eV": 2.0, "work_of_separation_J_per_m2": 2.81, "shortest_distance_across_A": 2.01, "interface_dipole_eV": 1.26}, "standard_errors": {}, "definitions": {"electron_barrier_eV": "The substrate's conduction edge less the Fermi level.", "hole_barrier_eV": "The Fermi level less the substrate's valence edge.", "work_of_separation_J_per_m2": "The energy to part the interface into two relaxed slabs, with the film still strained.", "shortest_distance_across_A": "The shortest distance between an atom of the substrate and one of the film.", "interface_dipole_eV": "How far joining raises the film's levels against the substrate's, from where a common vacuum level puts them."}, "search": ["the learned potential PET-MAD, with D3's dispersion, relaxed 32 placings of 2 pairs of endings, and has a work of separation of 2.86 J/m² for this one", "ScAlN₂ ends, before relaxing and in one cell of its face, in ScAlN₂, ScAlN₂ at 1.0 Å, ScAlN₂ at 3.0 Å", "ScRh₃ ends, before relaxing and in one cell of its face, in Rh₂, ScRh at 1.4 Å, Rh₂ at 2.8 Å", "ScAlN₂'s indices are on its ordered cell's axes, and its (110) is the (10-10) face of its parent wurtzite"], "other_endings": ["in the same DFT with ScRh₃ ending in ScRh, Rh₂ at 1.4 Å, ScRh at 2.8 Å, which ranks 0.46 J/m² behind: electron barrier 1.81 eV, hole barrier 2.40 eV, dipole +1.04 eV and work of separation 2.35 J/m², with a bare work function of 3.82 eV for ScRh₃ and Sc–N nearest across (its joined cell's furthest atom, of Rh, moved 0.56 Å)"], "bonding": "shortest distance across 2.01 Å (Rh–N, the film's atom first); contacts within 1.17 times their covalent radii and 0.7 Å of both atoms' shortest: Rh–N 6.0 per nm² at 2.01–2.09 Å, Rh–Al 6.0 per nm² at 2.48–2.58 Å, Rh–Sc 6.0 per nm² at 2.80–3.22 Å, Sc–Sc 1.5 per nm² at 3.23 Å", "structure": {"cell_A": [[0.0, 6.784, 0.0], [-9.868, 0.0, 0.0], [0.0, 0.0, 46.08]], "symbols": "N Sc Al N N Al Sc N N Sc Al N N Al Sc N N Sc Al N N Al Sc N N Sc Al N N Al Sc N N Sc Al N N Al Sc N N Sc Al N N Al Sc N N Sc Al N N Al Sc N N Sc Al N N Al Sc N N Sc Al N N Al Sc N N Sc Al N N Al Sc N N Sc Al N N Al Sc N N Sc Al N N Al Sc N N Sc Al N N Al Sc N N Sc Al N N Al Sc N Sc Rh Rh Rh Sc Rh Rh Rh Sc Rh Rh Rh Sc Rh Rh Rh Sc Rh Rh Rh Sc Rh Rh Rh Sc Rh Rh Rh Sc Rh Rh Rh Sc Rh Rh Rh Sc Rh Rh Rh Sc Rh Rh Rh Sc Rh Rh Rh Sc Rh Rh Rh Sc Rh Rh Rh Sc Rh Rh Rh", "substrate_atoms": 112, "positions_from_the_learned_potential_A": [[-0.44, 4.73, 7.1], [-2.42, 4.68, 6.94], [-2.27, 1.22, 7.42], [-0.53, 1.12, 7.06], [-3.0, 6.41, 7.88], [-4.9, 6.36, 7.91], [-0.01, 2.88, 7.93], [-2.77, 2.9, 8.04], [-0.33, 6.38, 9.87], [-2.48, 6.29, 9.9], [-2.37, 2.87, 9.95], [-0.5, 2.75, 9.96], [-2.96, 1.3, 10.77], [-4.86, 1.21, 10.84], [-0.01, 4.52, 10.88], [-2.78, 4.48, 10.92], [-0.31, 1.23, 12.74], [-2.47, 1.18, 12.76], [-2.38, 4.5, 12.81], [-0.5, 4.39, 12.87], [-2.96, 2.95, 13.68], [-4.84, 2.85, 13.73], [-0.0, 6.16, 13.78], [-2.77, 6.12, 13.8], [-0.31, 2.85, 15.64], [-2.47, 2.81, 15.66], [-2.38, 6.12, 15.7], [-0.5, 6.02, 15.76], [-2.96, 4.58, 16.57], [-4.84, 4.47, 16.63], [-0.0, 1.0, 16.68], [-2.77, 0.96, 16.7], [-0.31, 4.48, 18.53], [-2.47, 4.44, 18.56], [-2.38, 0.96, 18.6], [-0.5, 0.86, 18.66], [-2.96, 6.2, 19.47], [-4.84, 6.1, 19.53], [-0.0, 2.63, 19.57], [-2.77, 2.59, 19.6], [-0.31, 6.14, 21.42], [-2.48, 6.1, 21.46], [-2.39, 2.6, 21.48], [-0.5, 2.5, 21.55], [-2.98, 1.08, 22.4], [-4.85, 0.95, 22.42], [-9.85, 4.29, 22.38], [-2.81, 4.22, 22.42], [-0.35, 0.97, 24.29], [-2.51, 1.02, 24.41], [-2.4, 4.25, 24.28], [-0.54, 4.17, 24.33], [-3.02, 2.8, 25.32], [-4.87, 2.63, 25.12], [-0.12, 5.91, 25.33], [-2.73, 5.88, 25.14], [-5.37, 4.73, 7.1], [-7.35, 4.68, 6.94], [-7.2, 1.22, 7.42], [-5.46, 1.12, 7.06], [-7.93, 6.41, 7.88], [-9.83, 6.36, 7.91], [-4.94, 2.88, 7.93], [-7.7, 2.9, 8.04], [-5.26, 6.38, 9.87], [-7.41, 6.29, 9.9], [-7.3, 2.87, 9.95], [-5.43, 2.75, 9.96], [-7.9, 1.3, 10.77], [-9.79, 1.21, 10.84], [-4.94, 4.52, 10.88], [-7.71, 4.48, 10.92], [-5.24, 1.23, 12.74], [-7.4, 1.18, 12.76], [-7.31, 4.5, 12.81], [-5.43, 4.39, 12.87], [-7.9, 2.95, 13.68], [-9.78, 2.85, 13.73], [-4.94, 6.16, 13.78], [-7.71, 6.12, 13.8], [-5.24, 2.85, 15.64], [-7.4, 2.81, 15.66], [-7.31, 6.12, 15.7], [-5.43, 6.02, 15.76], [-7.9, 4.58, 16.57], [-9.78, 4.47, 16.63], [-4.94, 1.0, 16.68], [-7.71, 0.96, 16.7], [-5.24, 4.48, 18.53], [-7.4, 4.44, 18.56], [-7.31, 0.96, 18.6], [-5.43, 0.86, 18.66], [-7.9, 6.2, 19.47], [-9.78, 6.1, 19.53], [-4.94, 2.63, 19.57], [-7.71, 2.59, 19.6], [-5.24, 6.14, 21.42], [-7.4, 6.11, 21.46], [-7.31, 2.59, 21.49], [-5.43, 2.5, 21.56], [-7.89, 1.08, 22.43], [-9.77, 0.96, 22.4], [-4.96, 4.3, 22.42], [-7.7, 4.23, 22.43], [-5.23, 0.93, 24.36], [-7.41, 0.97, 24.46], [-7.33, 4.27, 24.32], [-5.46, 4.22, 24.42], [-7.94, 2.79, 25.3], [-9.8, 2.61, 25.04], [-4.83, 5.88, 25.5], [-7.88, 5.85, 25.16], [-6.31, 3.53, 39.14], [-4.66, 5.79, 39.1], [-7.13, 5.8, 37.92], [-8.78, 3.51, 37.92], [-7.96, 1.27, 36.51], [-6.31, 3.53, 36.57], [-8.78, 3.53, 35.21], [-7.13, 5.78, 35.21], [-6.31, 3.53, 33.85], [-7.96, 1.27, 33.85], [-7.13, 5.79, 32.49], [-8.78, 3.53, 32.49], [-7.95, 1.26, 31.12], [-6.3, 3.53, 31.12], [-8.74, 3.52, 29.8], [-7.13, 5.76, 29.78], [-6.28, 3.56, 28.36], [-7.98, 1.24, 28.4], [-7.24, 5.89, 27.07], [-8.7, 3.39, 27.15], [-9.59, 5.79, 39.14], [-7.95, 1.26, 39.1], [-0.55, 1.28, 37.92], [-2.2, 5.77, 37.92], [-1.38, 3.53, 36.51], [-9.6, 5.79, 36.57], [-2.2, 5.79, 35.21], [-0.56, 1.26, 35.21], [-9.6, 5.79, 33.85], [-1.38, 3.53, 33.85], [-0.56, 1.27, 32.49], [-2.2, 5.79, 32.49], [-1.39, 3.53, 31.1], [-9.61, 5.79, 31.16], [-2.21, 5.79, 29.78], [-0.57, 1.28, 29.79], [-9.59, 5.76, 28.51], [-1.28, 3.57, 28.34], [-0.54, 1.22, 27.17], [-2.23, 5.75, 27.13], [-3.02, 1.27, 39.14], [-1.37, 3.53, 39.1], [-3.84, 3.54, 37.92], [-5.49, 1.25, 37.92], [-4.67, 5.79, 36.51], [-3.02, 1.26, 36.57], [-5.49, 1.27, 35.21], [-3.85, 3.52, 35.21], [-3.02, 1.27, 33.85], [-4.67, 5.79, 33.85], [-3.84, 3.53, 32.49], [-5.49, 1.27, 32.49], [-4.67, 5.8, 31.12], [-3.03, 1.26, 31.11], [-5.49, 1.28, 29.76], [-3.88, 3.51, 29.78], [-3.05, 1.24, 28.38], [-4.73, 5.75, 28.35], [-3.66, 3.55, 27.16], [-5.62, 1.23, 27.14]], "relaxed_positions_A": [[-0.44, 4.73, 7.1], [-2.42, 4.68, 6.94], [-2.27, 1.22, 7.42], [-0.53, 1.12, 7.06], [-3.0, 6.41, 7.88], [-4.9, 6.36, 7.91], [-0.01, 2.88, 7.93], [-2.77, 2.9, 8.04], [-0.33, 6.38, 9.87], [-2.48, 6.29, 9.9], [-2.37, 2.87, 9.95], [-0.5, 2.75, 9.96], [-2.96, 1.3, 10.77], [-4.86, 1.21, 10.84], [-0.01, 4.52, 10.88], [-2.78, 4.48, 10.92], [-0.31, 1.23, 12.74], [-2.47, 1.18, 12.76], [-2.38, 4.5, 12.81], [-0.5, 4.39, 12.87], [-2.96, 2.95, 13.68], [-4.84, 2.85, 13.73], [-0.0, 6.16, 13.78], [-2.77, 6.12, 13.8], [-0.31, 2.85, 15.64], [-2.47, 2.81, 15.66], [-2.38, 6.12, 15.7], [-0.5, 6.02, 15.76], [-2.96, 4.58, 16.57], [-4.84, 4.47, 16.63], [-0.0, 1.0, 16.68], [-2.77, 0.96, 16.7], [-0.31, 4.48, 18.53], [-2.47, 4.44, 18.56], [-2.38, 0.96, 18.6], [-0.5, 0.86, 18.66], [-2.96, 6.2, 19.47], [-4.84, 6.1, 19.53], [-0.0, 2.63, 19.57], [-2.77, 2.59, 19.6], [-0.31, 6.13, 21.42], [-2.48, 6.1, 21.47], [-2.38, 2.59, 21.48], [-0.5, 2.5, 21.54], [-2.97, 1.08, 22.41], [-4.84, 0.95, 22.42], [-9.85, 4.29, 22.39], [-2.81, 4.22, 22.41], [-0.35, 0.96, 24.28], [-2.52, 1.01, 24.43], [-2.39, 4.24, 24.28], [-0.53, 4.15, 24.33], [-3.04, 2.82, 25.3], [-4.89, 2.61, 25.13], [-0.12, 5.9, 25.34], [-2.73, 5.87, 25.12], [-5.37, 4.73, 7.1], [-7.35, 4.68, 6.94], [-7.2, 1.22, 7.42], [-5.46, 1.12, 7.06], [-7.93, 6.41, 7.88], [-9.83, 6.36, 7.91], [-4.94, 2.88, 7.93], [-7.7, 2.9, 8.04], [-5.26, 6.38, 9.87], [-7.41, 6.29, 9.9], [-7.3, 2.87, 9.95], [-5.43, 2.75, 9.96], [-7.9, 1.3, 10.77], [-9.79, 1.21, 10.84], [-4.94, 4.52, 10.88], [-7.71, 4.48, 10.92], [-5.24, 1.23, 12.74], [-7.4, 1.18, 12.76], [-7.31, 4.5, 12.81], [-5.43, 4.39, 12.87], [-7.9, 2.95, 13.68], [-9.78, 2.85, 13.73], [-4.94, 6.16, 13.78], [-7.71, 6.12, 13.8], [-5.24, 2.85, 15.64], [-7.4, 2.81, 15.66], [-7.31, 6.12, 15.7], [-5.43, 6.02, 15.76], [-7.9, 4.58, 16.57], [-9.78, 4.47, 16.63], [-4.94, 1.0, 16.68], [-7.71, 0.96, 16.7], [-5.24, 4.48, 18.53], [-7.4, 4.44, 18.56], [-7.31, 0.96, 18.6], [-5.43, 0.86, 18.66], [-7.9, 6.2, 19.47], [-9.78, 6.1, 19.53], [-4.94, 2.63, 19.57], [-7.71, 2.59, 19.6], [-5.25, 6.13, 21.42], [-7.4, 6.11, 21.46], [-7.31, 2.59, 21.5], [-5.43, 2.5, 21.56], [-7.88, 1.07, 22.43], [-9.77, 0.95, 22.4], [-4.96, 4.3, 22.43], [-7.71, 4.23, 22.43], [-5.23, 0.91, 24.36], [-7.42, 0.96, 24.48], [-7.33, 4.27, 24.32], [-5.47, 4.21, 24.41], [-7.94, 2.8, 25.3], [-9.8, 2.59, 25.06], [-4.81, 5.85, 25.52], [-7.88, 5.84, 25.16], [-6.31, 3.53, 39.13], [-4.66, 5.79, 39.09], [-7.13, 5.8, 37.91], [-8.78, 3.52, 37.91], [-7.96, 1.27, 36.5], [-6.31, 3.53, 36.56], [-8.78, 3.53, 35.2], [-7.14, 5.79, 35.2], [-6.31, 3.53, 33.84], [-7.96, 1.27, 33.84], [-7.14, 5.79, 32.48], [-8.78, 3.53, 32.48], [-7.96, 1.26, 31.09], [-6.3, 3.52, 31.12], [-8.73, 3.55, 29.8], [-7.14, 5.75, 29.78], [-6.28, 3.55, 28.33], [-7.98, 1.26, 28.41], [-7.24, 5.88, 27.07], [-8.73, 3.42, 27.14], [-9.6, 5.79, 39.13], [-7.95, 1.27, 39.09], [-0.55, 1.28, 37.91], [-2.21, 5.78, 37.91], [-1.38, 3.53, 36.5], [-9.6, 5.79, 36.56], [-2.2, 5.79, 35.2], [-0.56, 1.26, 35.2], [-9.6, 5.79, 33.84], [-1.38, 3.53, 33.84], [-0.56, 1.27, 32.48], [-2.2, 5.79, 32.48], [-1.39, 3.53, 31.08], [-9.61, 5.79, 31.17], [-2.21, 5.8, 29.78], [-0.59, 1.28, 29.76], [-9.58, 5.77, 28.54], [-1.3, 3.59, 28.36], [-0.57, 1.22, 27.16], [-2.24, 5.77, 27.13], [-3.02, 1.27, 39.13], [-1.38, 3.53, 39.09], [-3.84, 3.54, 37.91], [-5.5, 1.25, 37.91], [-4.67, 5.79, 36.5], [-3.02, 1.27, 36.56], [-5.49, 1.27, 35.2], [-3.85, 3.52, 35.2], [-3.02, 1.27, 33.84], [-4.67, 5.79, 33.84], [-3.85, 3.53, 32.48], [-5.49, 1.27, 32.48], [-4.67, 5.8, 31.11], [-3.03, 1.27, 31.12], [-5.49, 1.28, 29.74], [-3.89, 3.52, 29.78], [-3.05, 1.24, 28.39], [-4.72, 5.74, 28.37], [-3.68, 3.52, 27.14], [-5.6, 1.22, 27.12]], "largest_force_eV_per_A": 0.053}, "run_times": ["structure search with the learned potential PET-MAD and D3 (172 atoms): 339 s on 16 vCPUs (Intel Xeon).", "r²SCAN+rVV10 potentials and edges of a bulk crystal in our DFT code (8 atoms): 4 s on 16 vCPUs (AMD EPYC).", "HSE06 band edges of a bulk crystal in our DFT code (8 atoms): 5 s on 16 vCPUs (AMD EPYC).", "r²SCAN+rVV10 relaxation of a slab in our DFT code, 5 runs (60 to 172 atoms): 59 to 738 s each on 16 vCPUs (AMD EPYC, Intel Xeon).", "r²SCAN+rVV10 single point of a slab in our DFT code, 2 runs (172 atoms): 320 to 385 s each on 60 vCPUs (Intel Xeon).", "r²SCAN+rVV10 single point of a slab in our DFT code, 3 runs (60 to 112 atoms): 81 to 97 s each on 16 vCPUs (AMD EPYC)."]}